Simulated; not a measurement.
{"formula": "Cs2TiSeS2", "space_group": "Cmcm", "property": "orbital make-up of the electronic states", "method": {"name": "r²SCAN+rVV10, with Löwdin's projections of the states", "program": "our DFT code", "known_error": "In our tests on 61 crystals, our DFT code and VASP agreed within 0.05 eV on a centre and 1 point on a share nine times in ten, but another choice of orbitals often changes a share by 10 to 60% of itself, and typically moves a centre by 0.1 eV, or by 0.3 for an early metal's d and 0.7 for a metal's p."}, "notes": ["Our DFT code projects the states on free atoms' orbitals, made orthogonal by Löwdin's method, and our own script averages over energy, so counts and shares are approximate.", "A shell's centre is the mean energy of the middle 80% of its filled states, over all its element's atoms, and its marks are the means around their 10% and 90% points. Its count includes its share of the bonds, so a formally empty shell has one too.", "Energies are from the valence-band top, and states are counted down to −17 eV. A shell may have gaps between its marks, so its centre is a mean and needn't be a level. Weight in a distant band can pull a mark far out, and the centre too.", "The shares of the highest filled and the lowest empty state are means over any states that are degenerate with them. Those within 0.3 eV can differ, since a flatter band nearby can outweigh that state.", "The rest of the states lies in shells that aren't named, such as most elements' outer s, or in no orbital, as between the atoms. Most metals' empty p shells aren't projected on, so their neighbours' counts and shares take in part of that weight.", "The empty d shell of Cs isn't projected on, so the other atoms' shares take in part of that weight.", "These states are calculated without spin–orbit coupling, which would split Cs 5p and Se 4p.", "The remaining notes are on the crystal's structure and ground state.", "The gap in r²SCAN+rVV10 is typically 20 to 30% too narrow, by our tests."], "values": {"filled_shells": {"Cs 5p": {"electrons_per_atom": 6.0, "centre_eV": -7.98, "lower_mark_eV": -8.4, "upper_mark_eV": -7.7}, "Ti 3d": {"electrons_per_atom": 2.6, "centre_eV": null, "lower_mark_eV": null, "upper_mark_eV": -0.9}, "Se 4p": {"electrons_per_atom": 4.9, "centre_eV": -1.2, "lower_mark_eV": -2.0, "upper_mark_eV": -0.4}, "S 3p": {"electrons_per_atom": 4.9, "centre_eV": -1.95, "lower_mark_eV": -3.4, "upper_mark_eV": -0.4}}, "shares_within_0.3_eV_of_the_valence_band_top_percent": {"S 3p": 71, "Se 4p": 20, "Ti 3d": 6, "the rest": 3}, "shares_within_0.3_eV_of_the_conduction_band_bottom_percent": {"Ti 3d": 81, "S 3p": 8, "Se 4p": 2, "the rest": 9}, "shares_of_the_highest_filled_state_percent": {"S 3p": 63, "Se 4p": 28, "Ti 3d": 7, "the rest": 2}, "shares_of_the_lowest_empty_state_percent": {"Ti 3d": 81, "S 3p": 6, "Se 4p": 1, "the rest": 11}}, "structure": {"cell": {"a": 12.426, "b": 9.303, "c": 6.543}, "sites": [["Cs", "8g", 0.1586, 0.1685, 0.25], ["Ti", "4c", 0, 0.5739, 0.25], ["Se", "4c", 0, 0.8284, 0.25], ["S", "8e", 0.3708, 0, 0]], "relaxed_in": "r²SCAN+rVV10", "starting_structure": "a guess, made by putting other elements into another crystal's structure, and relaxing or resizing it with learned potentials"}, "ground_state": {"method": "r²SCAN+rVV10", "program": "our DFT code", "energy_above_hull_meV_per_atom": 0, "magnetic_order": "none"}, "notes_on_the_results": {"notes": ["Part of Ti 3d lies far down, among the s bands, which pull its lower mark down to −6.4 eV, and can pull its centre too, which comes out at −2.07 eV, so neither is given as a value.", "The highest energy at which Cs 5p holds most of the states is −7.62 eV, and the next band begins 3.65 eV above that."]}, "run_times": {"this_property": ["Our DFT code, r²SCAN+rVV10 single point with density of states (12 atoms, 4×4×4 k-mesh, 576-point k-mesh for the density of states): 39 s on 16 vCPUs (Intel Xeon)."]}}